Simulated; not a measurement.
{"material": "F-43m TiCoSb(110) on I-42m Cu₂CdSiTe₄(001)", "family": "junctions of semiconductors and insulators", "design": {"substrate": "Cu2CdSiTe4", "film": "TiCoSb", "fit": 1}, "method": "One abrupt interface between two stoichiometric slabs in vacuum, at 0 K, with the film strained to the substrate. Indices are on the axes of each space group's standard setting. Each crystal was relaxed beforehand in r²SCAN+rVV10 in VASP. The learned potential PET-MAD ranked its faces and endings, and with D3 chose the arrangement, and but for magnetic metals and some other magnets set the film's thinning and inner displacements and each slab's far face, which DFT holds as they are. r²SCAN+rVV10 in our DFT code (PAW, 480 eV, dipole correction) relaxed up to 6 Å on each side of the interface, and the same atoms of each slab alone, for up to three pairs of endings. The values are those of the pair with the highest work of separation less the cost of its two cuts, which is the potential's less what the bare slabs gain in DFT. Band edges are those of the unstrained bulk crystals in HSE06, plus any spin–orbit shift from r²SCAN in VASP, lined up by the atoms' potentials in each slab's middle, and followed to the interface along any field there.", "check_against_measurements": {"summary": "The valence offsets were compared with published measurements on 103 pairs, whatever face was measured, and the conduction offsets on 40, many of them derived from measured gaps. They were 0.91 and 0.93 eV off (root mean square). Half of the valence offsets were within 0.38 eV, but 19 missed by over 1 eV, and the worst by 3.9 eV. Sorted afterwards, those with a face that is said to be made neutral by a partly filled plane, or with a warning of a field, did no better than predicting no change, and those with a gap of over 6 eV were about 1.2 eV off. The work and the dipole are unchecked. About a fifth of the library was added after this comparison: most of its magnets, ordered alloys and semimetals, every crystal of over 24 atoms, and those with Pr, Nd or a noble gas.", "properties": {"valence offset": {"bar": "missed, with a mean error in a change of 0.92 eV, against a bar of 0.35 and 1.76 for predicting no change", "least_change_taken_as_resolved": "0.95 eV"}, "conduction offset": {"bar": "missed, with a mean error in a change of 0.70 eV, against a bar of 0.35 and 1.42 for predicting no change", "least_change_taken_as_resolved": "0.95 eV"}}}, "warnings": ["Nothing tests how far the two crystals would react in time, or whether this interface could be grown. Other faces, endings or oxygen contents can give very different values."], "caution": "Some of these results are doubtful; see the notes after them.", "substrate": {"formula": "Cu2CdSiTe4", "space_group": "I-42m", "lattice_lengths_A": [6.119, 6.119, 11.788], "face": "(001)", "cells_in_the_ending": 1, "outer_planes_before_relaxing": "Cu, Te₂ at 1.4 Å, CdSi at 2.9 Å (the cut goes through a plane of Cu₂, and leaves it partly filled, with Cu)", "on_the_relaxed_bare_face": "each element's outermost atom lies at a depth of 0.0 Å for Cu, 0.0 Å for Te, 1.6 Å for Cd and 1.7 Å for Si", "hse06_gap_eV": 1.14, "r2scan_rvv10_gap_without_spin_orbit_coupling_eV": 0.75, "spin_orbit_coupling_included": true, "bare_ionisation_energy_eV": 4.85, "bare_electron_affinity_eV": 3.72}, "film": {"formula": "TiCoSb", "space_group": "F-43m", "lattice_lengths_A": [5.84, 5.84, 5.84], "face": "(110)", "cells_in_the_ending": 1, "outer_planes_before_relaxing": "TiCoSb, TiCoSb at 2.1 Å", "on_the_relaxed_bare_face": "each element's outermost atom lies at a depth of 0.0 Å for Sb, 0.3 Å for Ti and 0.4 Å for Co", "note": "The lattice lengths are the unstrained crystal's, and the bare levels the strained film's.", "hse06_gap_eV": 1.4, "r2scan_rvv10_gap_without_spin_orbit_coupling_eV": 1.21, "spin_orbit_coupling_included": true, "bare_ionisation_energy_eV": 4.84, "bare_electron_affinity_eV": 3.44}, "fit": "3 cells of TiCoSb(110) on 2 of Cu₂CdSiTe₄(001), with [001] along [100], in 74.9 Å² and 163 atoms; the film is strained by +4.8% and −1.2% in the plane and −0.7% along its normal", "values": {"valence_offset_eV": -0.21, "conduction_offset_eV": 0.05, "work_of_separation_J_per_m2": 1.41, "shortest_distance_across_A": 2.44, "interface_dipole_eV": -0.22, "alignment": "between types I and II, as the two conduction edges are nearly level"}, "standard_errors": {}, "definitions": {"valence_offset_eV": "The film's valence edge less the substrate's.", "conduction_offset_eV": "The film's conduction edge less the substrate's.", "work_of_separation_J_per_m2": "The energy to part the interface into two relaxed slabs, with the film still strained.", "shortest_distance_across_A": "The shortest distance between an atom of the substrate and one of the film.", "interface_dipole_eV": "How far joining raises the film's levels against the substrate's, from where a common vacuum level puts them."}, "search": ["the learned potential PET-MAD, with D3's dispersion, relaxed 32 placings, and has a work of separation of 1.48 J/m² for this one", "Cu₂CdSiTe₄ ends, before relaxing and in one cell of its face, in Cu, Te₂ at 1.4 Å, CdSi at 2.9 Å (the cut goes through a plane of Cu₂, and leaves it partly filled, with Cu)", "TiCoSb ends, before relaxing and in one cell of its face, in TiCoSb, TiCoSb at 2.1 Å"], "other_endings": [], "bonding": "shortest distance across 2.44 Å (Co–Te, the film's atom first); contacts within 1.17 times their covalent radii and 0.7 Å of both atoms' shortest: Co–Te 4.0 per nm² at 2.44–2.57 Å, Sb–Cu 4.0 per nm² at 2.49–2.92 Å, Co–Cu 1.3 per nm² at 2.60 Å, Ti–Cu 1.3 per nm² at 2.69 Å, Ti–Te 8.0 per nm² at 2.84–3.01 Å, Sb–Te 1.3 per nm² at 3.03 Å", "structure": {"cell_A": [[6.119, 0.0, 0.0], [0.0, 12.239, 0.0], [0.0, 0.0, 57.6]], "symbols": "Cu Te Te Cd Si Te Te Cu Cu Te Te Cd Si Te Te Cu Cu Te Te Cd Si Te Te Cu Cu Te Te Cd Si Te Te Cu Cu Te Te Cd Si Te Te Cu Cu Te Te Cd Si Te Te Cu Cu Te Te Cd Si Te Te Cu Cu Te Te Cd Si Te Te Cu Ti Co Sb Ti Co Sb Ti Co Sb Ti Co Sb Ti Co Sb Ti Co Sb Ti Co Sb Ti Co Sb Ti Co Sb Ti Co Sb Ti Co Sb Ti Co Sb Ti Co Sb Ti Co Sb Ti Co Sb Ti Co Sb Ti Co Sb Ti Co Sb Ti Co Sb Ti Co Sb Ti Co Sb Ti Co Sb Ti Co Sb Ti Co Sb Ti Co Sb Ti Co Sb Ti Co Sb Ti Co Sb Ti Co Sb Ti Co Sb Ti Co Sb Ti Co Sb Ti Co Sb", "substrate_atoms": 64, "positions_from_the_learned_potential_A": [[3.05, 6.15, 6.96], [1.2, 4.6, 6.96], [4.94, 1.54, 6.96], [3.05, 3.06, 8.5], [6.12, 6.12, 8.6], [4.69, 4.71, 10.16], [1.42, 1.41, 10.17], [6.12, 3.06, 11.52], [3.06, 6.12, 11.52], [4.46, 1.65, 12.87], [1.65, 4.46, 12.87], [6.12, 6.12, 14.46], [3.06, 3.06, 14.46], [1.65, 1.65, 16.06], [4.46, 4.46, 16.06], [3.06, 6.12, 17.41], [6.12, 3.06, 17.41], [1.4, 4.71, 18.77], [4.71, 1.4, 18.77], [3.06, 3.06, 20.36], [6.12, 6.12, 20.36], [4.71, 4.71, 21.95], [1.4, 1.4, 21.95], [6.12, 3.06, 23.31], [3.06, 6.12, 23.31], [4.58, 1.52, 24.58], [1.67, 4.45, 24.66], [5.91, 12.14, 26.6], [3.32, 3.1, 26.07], [2.41, 1.31, 27.63], [5.24, 3.84, 27.65], [0.01, 1.69, 28.54], [3.05, 0.03, 6.96], [1.2, 10.72, 6.96], [4.94, 7.66, 6.96], [3.05, 9.17, 8.5], [6.12, 0.0, 8.6], [4.69, 10.83, 10.16], [1.42, 7.52, 10.17], [6.12, 9.18, 11.52], [3.06, 12.24, 11.52], [4.46, 7.77, 12.87], [1.65, 10.58, 12.87], [6.12, 12.24, 14.46], [3.06, 9.18, 14.46], [1.65, 7.77, 16.06], [4.46, 10.58, 16.06], [3.06, 12.24, 17.41], [6.12, 9.18, 17.41], [1.4, 10.83, 18.77], [4.71, 7.52, 18.77], [3.06, 9.18, 20.36], [6.12, 12.24, 20.36], [4.71, 10.83, 21.95], [1.4, 7.52, 21.95], [6.12, 9.18, 23.31], [3.06, 12.24, 23.31], [4.47, 7.82, 24.82], [1.47, 10.75, 24.68], [0.74, 6.72, 26.3], [2.4, 8.84, 26.03], [2.99, 6.11, 28.06], [3.61, 10.03, 28.03], [4.92, 7.8, 27.77], [3.44, 3.93, 50.35], [1.94, 5.96, 50.28], [0.38, 3.92, 50.64], [0.47, 5.96, 48.51], [5.01, 3.92, 48.46], [3.52, 5.96, 48.39], [3.52, 3.92, 46.38], [2.0, 5.96, 46.36], [0.46, 3.92, 46.42], [0.47, 5.96, 44.36], [5.07, 3.92, 44.36], [3.53, 5.96, 44.36], [3.53, 3.92, 42.31], [2.01, 5.96, 42.31], [0.47, 3.92, 42.31], [0.47, 5.96, 40.26], [5.07, 3.92, 40.26], [3.53, 5.96, 40.26], [3.53, 3.92, 38.21], [2.01, 5.96, 38.21], [0.47, 3.92, 38.21], [0.47, 5.96, 36.16], [5.07, 3.92, 36.16], [3.53, 5.96, 36.16], [3.54, 3.92, 34.14], [2.0, 5.97, 34.16], [0.47, 3.92, 34.11], [0.47, 6.04, 32.1], [5.05, 3.91, 32.07], [3.58, 5.96, 32.14], [3.56, 3.92, 29.99], [1.99, 6.0, 30.28], [0.65, 3.94, 30.25], [3.44, 8.01, 50.35], [1.94, 10.04, 50.28], [0.38, 8.0, 50.64], [0.47, 10.04, 48.51], [5.01, 8.0, 48.46], [3.52, 10.04, 48.39], [3.52, 8.0, 46.38], [2.0, 10.04, 46.36], [0.46, 8.0, 46.42], [0.47, 10.04, 44.36], [5.07, 8.0, 44.36], [3.53, 10.04, 44.36], [3.53, 8.0, 42.31], [2.01, 10.04, 42.31], [0.47, 8.0, 42.31], [0.47, 10.04, 40.26], [5.07, 8.0, 40.26], [3.53, 10.04, 40.26], [3.53, 8.0, 38.21], [2.01, 10.04, 38.21], [0.47, 8.0, 38.21], [0.47, 10.04, 36.16], [5.07, 8.0, 36.16], [3.53, 10.04, 36.16], [3.53, 8.01, 34.13], [2.01, 10.04, 34.13], [0.47, 8.02, 34.12], [0.49, 10.0, 32.04], [5.07, 8.03, 32.05], [3.54, 10.06, 32.1], [3.45, 8.01, 30.09], [2.06, 10.04, 30.09], [0.42, 7.98, 29.88], [3.44, 12.09, 50.35], [1.94, 1.88, 50.28], [0.38, 12.08, 50.64], [0.47, 1.89, 48.51], [5.01, 12.08, 48.46], [3.52, 1.88, 48.39], [3.52, 12.08, 46.38], [2.0, 1.88, 46.36], [0.46, 12.08, 46.42], [0.47, 1.88, 44.36], [5.07, 12.08, 44.36], [3.53, 1.88, 44.36], [3.53, 12.08, 42.31], [2.01, 1.88, 42.31], [0.47, 12.08, 42.31], [0.47, 1.88, 40.26], [5.07, 12.08, 40.26], [3.53, 1.88, 40.26], [3.53, 12.08, 38.21], [2.01, 1.88, 38.21], [0.47, 12.08, 38.21], [0.47, 1.88, 36.16], [5.07, 12.08, 36.16], [3.53, 1.88, 36.16], [3.53, 12.08, 34.12], [2.0, 1.87, 34.12], [0.47, 12.06, 34.11], [0.47, 1.84, 32.1], [5.05, 12.08, 32.07], [3.54, 1.88, 32.09], [3.52, 12.13, 30.0], [2.1, 1.89, 30.07], [0.43, 11.99, 30.03]], "relaxed_positions_A": [[3.05, 6.15, 6.96], [1.2, 4.6, 6.96], [4.94, 1.54, 6.96], [3.05, 3.06, 8.5], [6.12, 6.12, 8.6], [4.69, 4.71, 10.16], [1.42, 1.41, 10.17], [6.12, 3.06, 11.52], [3.06, 6.12, 11.52], [4.46, 1.65, 12.87], [1.65, 4.46, 12.87], [6.12, 6.12, 14.46], [3.06, 3.06, 14.46], [1.65, 1.65, 16.06], [4.46, 4.46, 16.06], [3.06, 6.12, 17.41], [6.12, 3.06, 17.41], [1.4, 4.71, 18.77], [4.71, 1.4, 18.77], [3.06, 3.06, 20.36], [6.12, 6.12, 20.36], [4.71, 4.71, 21.95], [1.4, 1.4, 21.95], [6.12, 3.06, 23.31], [3.06, 6.12, 23.31], [4.61, 1.5, 24.57], [1.7, 4.47, 24.69], [5.92, 12.15, 26.65], [3.37, 3.08, 26.07], [2.43, 1.34, 27.7], [5.36, 3.83, 27.55], [-0.09, 1.67, 28.57], [3.05, 0.03, 6.96], [1.2, 10.72, 6.96], [4.94, 7.66, 6.96], [3.05, 9.17, 8.5], [6.12, 0.0, 8.6], [4.69, 10.83, 10.16], [1.42, 7.52, 10.17], [6.12, 9.18, 11.52], [3.06, 12.24, 11.52], [4.46, 7.77, 12.87], [1.65, 10.58, 12.87], [6.12, 12.24, 14.46], [3.06, 9.18, 14.46], [1.65, 7.77, 16.06], [4.46, 10.58, 16.06], [3.06, 12.24, 17.41], [6.12, 9.18, 17.41], [1.4, 10.83, 18.77], [4.71, 7.52, 18.77], [3.06, 9.18, 20.36], [6.12, 12.24, 20.36], [4.71, 10.83, 21.95], [1.4, 7.52, 21.95], [6.12, 9.18, 23.31], [3.06, 12.24, 23.31], [4.49, 7.8, 24.81], [1.46, 10.76, 24.68], [0.76, 6.8, 26.4], [2.42, 8.84, 25.99], [2.98, 6.02, 28.11], [3.54, 9.97, 28.05], [4.89, 7.75, 27.89], [3.39, 3.92, 50.38], [1.89, 5.96, 50.31], [0.33, 3.92, 50.67], [0.42, 5.96, 48.54], [4.96, 3.92, 48.48], [3.48, 5.96, 48.42], [3.47, 3.92, 46.4], [1.95, 5.96, 46.39], [0.41, 3.92, 46.45], [0.42, 5.96, 44.39], [5.02, 3.92, 44.39], [3.48, 5.96, 44.38], [3.48, 3.92, 42.34], [1.96, 5.96, 42.34], [0.42, 3.92, 42.33], [0.42, 5.96, 40.29], [5.02, 3.92, 40.29], [3.48, 5.96, 40.28], [3.48, 3.92, 38.24], [1.96, 5.96, 38.24], [0.42, 3.92, 38.23], [0.42, 5.96, 36.19], [5.02, 3.92, 36.19], [3.48, 5.96, 36.18], [3.48, 3.91, 34.15], [1.95, 5.96, 34.17], [0.42, 3.92, 34.13], [0.4, 6.04, 32.13], [5.0, 3.9, 32.05], [3.51, 5.94, 32.15], [3.52, 3.91, 29.94], [1.9, 6.0, 30.3], [0.6, 3.95, 30.26], [3.39, 8.0, 50.38], [1.89, 10.04, 50.31], [0.33, 8.0, 50.67], [0.42, 10.04, 48.54], [4.96, 8.0, 48.48], [3.48, 10.04, 48.42], [3.47, 8.0, 46.4], [1.95, 10.04, 46.39], [0.41, 8.0, 46.45], [0.42, 10.04, 44.39], [5.02, 8.0, 44.39], [3.48, 10.04, 44.38], [3.48, 8.0, 42.34], [1.96, 10.04, 42.34], [0.42, 8.0, 42.33], [0.42, 10.04, 40.29], [5.02, 8.0, 40.29], [3.48, 10.04, 40.28], [3.48, 8.0, 38.24], [1.96, 10.04, 38.24], [0.42, 8.0, 38.23], [0.42, 10.04, 36.19], [5.02, 8.0, 36.19], [3.48, 10.04, 36.18], [3.48, 8.01, 34.14], [1.97, 10.04, 34.14], [0.43, 8.02, 34.15], [0.44, 9.99, 32.05], [5.01, 8.02, 32.08], [3.5, 10.07, 32.1], [3.4, 7.98, 30.11], [2.0, 10.03, 30.11], [0.39, 7.99, 29.93], [3.39, 12.08, 50.38], [1.89, 1.88, 50.31], [0.33, 12.08, 50.67], [0.42, 1.88, 48.54], [4.96, 12.08, 48.48], [3.48, 1.88, 48.42], [3.47, 12.08, 46.4], [1.95, 1.88, 46.39], [0.41, 12.08, 46.45], [0.42, 1.88, 44.39], [5.02, 12.08, 44.39], [3.48, 1.88, 44.38], [3.48, 12.08, 42.34], [1.96, 1.88, 42.34], [0.42, 12.08, 42.33], [0.42, 1.88, 40.29], [5.02, 12.08, 40.29], [3.48, 1.88, 40.28], [3.48, 12.08, 38.24], [1.96, 1.88, 38.24], [0.42, 12.08, 38.23], [0.42, 1.88, 36.19], [5.02, 12.08, 36.19], [3.48, 1.88, 36.18], [3.48, 12.08, 34.14], [1.95, 1.87, 34.13], [0.42, 12.06, 34.13], [0.4, 1.83, 32.1], [5.01, 12.08, 32.06], [3.49, 1.88, 32.09], [3.51, 12.15, 29.94], [2.01, 1.89, 30.1], [0.45, 11.99, 30.07]], "largest_force_eV_per_A": 0.034}, "notes_on_the_results": {"known_limit": "Our DFT code often warns that a k-mesh, which is shifted off Γ, lacks the crystal's symmetry. For 107 bulk crystals with that warning, the HSE06 gaps were within 0.1 eV of VASP's. Its effect on the slabs is untested. ", "warnings": ["Cu₂CdSiTe₄'s bare levels, and so the dipole, are those of its partly filled plane, and may be far from a real surface's. So may the line-up, where the crystals hardly bond.", "Alone, the slab of TiCoSb has states deep in its gap, as a face that isn't fully reconstructed does. Its bare levels, the dipole and the work may therefore be far from a real surface's, and so may the line-up where the crystals hardly bond.", "The joined cell has rearranged, moving an atom of Cu in Cu₂CdSiTe₄ by 2.3 Å, and another search could end elsewhere.", "Alone, the slab of Cu₂CdSiTe₄ has rearranged, moving an atom of Cu by 1.3 Å. Its bare levels are that slab's, and the work is measured against it."]}, "run_times": ["structure search with the learned potential PET-MAD and D3 (163 atoms): 370 s on 16 vCPUs (AMD EPYC).", "r²SCAN+rVV10 potentials and edges of a bulk crystal in our DFT code, 2 runs (3 to 8 atoms): 8 to 10 s each on 16 vCPUs (AMD EPYC, Intel Xeon).", "HSE06 band edges of a bulk crystal in our DFT code, 2 runs (3 to 8 atoms): 9 to 15 s each on 16 vCPUs (AMD EPYC).", "r²SCAN+rVV10 relaxation of a slab in our DFT code, 3 runs (64 to 163 atoms): 140 to 1,232 s each on 16 vCPUs (AMD EPYC, Intel Xeon).", "r²SCAN+rVV10 single point of a slab in our DFT code, 3 runs (64 to 163 atoms): 51 to 385 s each on 16 vCPUs (AMD EPYC, Intel Xeon)."]}